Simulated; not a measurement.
{"subject": "The ideal tensile strength of the Σ5 (210)[001] symmetric tilt boundary of Cu (fcc), with S in place of Cu", "series": ["Tensile strength of the Σ5 (210)[001] symmetric tilt boundary of Cu (fcc) with guests, at 7.0 atoms per nm²", "Tensile strength of grain boundaries of Cu (fcc) with S"], "method": "Plane-wave PAW DFT in VASP 6.6.1 (our patched build, which its runs name), at 0 K, without vibrations or spin–orbit coupling. A periodic bicrystal is stretched along its boundaries' normal, with its width held at the bulk's and no shear strain, and its atoms are relaxed at each step. The strength is the highest normal stress on that path. r²SCAN, PBEsol and RPBE each have a path of their own, on their own lattice and with their own random shaking. The cell is too small for a crack or a dislocation to start locally, so this is an ideal strength, far above a real one. The cell has 30 sites, is 3.6 Å across at its narrowest, and has two equivalent boundaries about 12 Å apart. Their starting form was proposed by a search on potentials, relaxed by DFT in our DFT code, and scaled to VASP's lattice. Strains count from that clean cell's height. Each boundary has one S atom for every 0.14 nm², started at the site that was lowest for it in a wider cell, though another may be lower at this coverage. Whether so much would gather there isn't tested. A large guest's path starts compressed, and that of a small one on a site may start stretched. The clean boundary is pulled in the same cell, which may be wider than its smallest repeat, and so weaker. The steps are of 3% strain, until the stress has fallen by a fifth, or for three steps after its highest. A bicrystal goes on past such a fall while it has slid more than it has opened, and for up to six steps after its highest while its stress is rising again. Two more, of 1.5% and 0.75%, then start from the highest point so far, and from any earlier peak that it fell a fifth from. Each step's start is shaken by 0.02 Å, and relaxed without symmetry, by an optimiser of ours, to 0.008 eV/Å, or until its stress is 30% under the highest. So a stress that is marked as not fully relaxed shows only where we stopped, and might have fallen to nothing. No test for saddles follows, and the highest point usually lies slightly past an instability. The datasets are Cu and S, the cutoff is 450 eV, and the Gaussian smearing is 0.15 eV. The bicrystal's mesh is 9×7×1. Stresses are corrected for the basis's own (Pulay) stress, which was found from the bulk's energies, and is +0.9 GPa in r²SCAN. The k-points that are listed for the lattice's runs are counted before the crystal's symmetry reduced them. The paths have no spin.", "known_errors": "In our tests, other shaking and a finer k-mesh changed 15 strengths of six boundaries by a median 2%, but one by over 10% (Cu with Bi), and moved Cu's stresses before the peak by up to 9% of its strength, and Al's by about 5%. Merely rerunning an Ir boundary that rearranges changed its strength by up to 12%. Doubling the cell's narrow side lowered the strength of Mo's Σ5 (310) by 11%, and made the Σ3 (111) of Mo and W give way sooner too, but didn't change that of NiAl's Σ5 (310). A second code, our DFT code, with the unstretched cell's height and shear relaxed, gave seven r²SCAN strengths from 5% lower to 0.5% higher. ", "lab_check": "This sort passed its lab check, of the sign of a guest's effect in metals, but with no margin. By the median of two or three boundaries, r²SCAN had the right sign for 36 of 37 pairs of guest and metal that mechanical tests find embrittled, and for 4 of 6 that they find strengthened. Three of those six changes are within 2% of zero, and it wrongly has Th weaken Ir by about 30%. Two more pairs had too few values. Most of the measurements are loose, and the strengths' sizes are unchecked.", "doubts": ["Some of these results are doubtful; see the notes after them."], "the_clean_boundary": {"strain_percent_and_stress_GPa": {"r²SCAN": [[0.0, 0.1], [3.0, 5.1], [6.0, 9.4], [9.0, 12.8], [12.0, 15.6], [15.0, 17.8], [16.5, 18.8], [17.25, 19.2], [18.0, 10.7, "not fully relaxed"]], "PBEsol": [[0.0, 0.2], [3.0, 5.4], [6.0, 9.8], [9.0, 13.3], [12.0, 16.2], [15.0, 18.5], [18.0, 20.2], [21.0, 21.4], [21.75, 14.6, "not fully relaxed"], [22.5, 15.1, "not fully relaxed"], [24.0, 14.5, "not fully relaxed"]], "RPBE": [[0.0, -0.2], [3.0, 3.8], [6.0, 7.1], [9.0, 9.7], [12.0, 11.7], [15.0, 13.4], [18.0, 14.8], [18.75, 9.6, "not fully relaxed"], [19.5, 9.9, "not fully relaxed"], [21.0, 9.8, "not fully relaxed"]]}, "strength_GPa": {"r²SCAN": 19.2, "PBEsol": 21.4, "RPBE": 14.8}, "r²SCAN_at_the_highest_stress": {"mean_sideways_stress_GPa": 13.2, "shear_stress_on_the_plane_GPa": 0.0}, "r²SCAN_structures": {"most_stretched_bond": {"atoms": "Cu–Cu", "length_A": {"at_0_percent": 2.66, "at_the_highest_stress": 3.28}, "its_nearer_atom_from_a_boundary_A": 0.0}, "roomiest_hole": {"at_0_percent": {"radius_to_the_nearest_nucleus_A": 2.0, "that_atom's_first_distance_from_a_boundary_A": 2}, "at_the_highest_stress": {"radius_to_the_nearest_nucleus_A": 2.3, "that_atom's_first_distance_from_a_boundary_A": 0}, "at_18_percent_not_fully_relaxed": {"radius_to_the_nearest_nucleus_A": 2.9, "that_atom's_first_distance_from_a_boundary_A": 2}}, "largest_sideways_slip_between_neighbours_A": {"at_the_highest_stress": 0.1, "at_18_percent_not_fully_relaxed": 0.7}}}, "the_boundary_with_S": {"strain_percent_and_stress_GPa": {"r²SCAN": [[0.0, -3.8], [3.0, -3.9], [6.0, 1.8], [9.0, 6.5], [12.0, 10.0], [13.5, 11.3], [14.25, 7.1, "not fully relaxed"], [15.0, 6.8, "not fully relaxed"], [18.0, 10.0], [21.0, 12.7], [22.5, 13.6], [23.25, 9.6, "not fully relaxed"], [24.0, 6.6, "not fully relaxed"]], "PBEsol": [[0.0, -1.8], [3.0, 3.5], [6.0, 7.4], [6.75, 7.5], [7.5, 6.7], [9.0, 4.7, "not fully relaxed"], [12.0, 7.3], [15.0, 10.3], [18.0, 12.4], [18.75, 8.5, "not fully relaxed"], [19.5, 7.7, "not fully relaxed"], [21.0, 7.3, "not fully relaxed"]], "RPBE": [[0.0, -2.5], [3.0, -2.7], [6.0, 1.6], [9.0, 5.0], [10.5, 6.4], [11.25, 6.9], [12.0, 3.4, "not fully relaxed"], [15.0, 5.2], [18.0, 7.7], [21.0, 9.6], [21.75, 9.9], [22.5, 6.4, "not fully relaxed"], [24.0, 5.3, "not fully relaxed"]]}, "last_stress_before_it_first_gave_way_GPa": {"PBEsol": 7.5}, "strength_GPa": {"r²SCAN": 13.6, "PBEsol": 12.4, "RPBE": 9.9}, "r²SCAN_at_the_highest_stress": {"mean_sideways_stress_GPa": 7.3, "shear_stress_on_the_plane_GPa": 0.0}, "r²SCAN_structures": {"most_stretched_bond": {"atoms": "Cu–S", "length_A": {"at_0_percent": 2.47, "at_the_highest_stress": 5.6}, "its_nearer_atom_from_a_boundary_A": 1.1}, "roomiest_hole": {"at_0_percent": {"radius_to_the_nearest_nucleus_A": 2.0, "that_atom's_first_distance_from_a_boundary_A": 2}, "at_the_highest_stress": {"radius_to_the_nearest_nucleus_A": 2.6, "that_atom's_first_distance_from_a_boundary_A": 0}, "at_24_percent_not_fully_relaxed": {"radius_to_the_nearest_nucleus_A": 2.9, "that_atom's_first_distance_from_a_boundary_A": 2}}, "largest_sideways_slip_between_neighbours_A": {"at_the_highest_stress": 2.8, "at_24_percent_not_fully_relaxed": 2.9}}}, "result": {"strength_GPa": {"r²SCAN": 13.6, "PBEsol": 12.4, "RPBE": 9.9}, "change_from_the_clean_boundary_percent": {"r²SCAN": -28.8, "PBEsol": -41.9, "RPBE": -32.9}, "agreement": "The methods span 27% of the highest strength. In r²SCAN, PBEsol and RPBE it's weaker than the clean boundary. In r²SCAN, PBEsol and RPBE a boundary rearranged before its highest stress, so that comparison is less sure. In r²SCAN, PBEsol and RPBE that strength is of parted grains that only the guests hold. The boundary had first given way at no less than 7.5 GPa in PBEsol."}, "structure": {"about": "The bicrystal at its highest stress, relaxed in r²SCAN, in Cartesian Å. Its boundaries began near 0.5 and 0.0 of its height.", "cell": [[3.583, 0.0, 0.0], [-1.791, 4.006, 0.0], [0.0, 0.0, 30.3]], "atoms": ["Cu 0.00 -1.36 0.78", "Cu 0.01 1.05 1.77", "Cu 1.80 -0.53 2.64", "Cu -1.79 1.90 3.46", "Cu 0.01 0.32 4.32", "Cu 0.01 2.74 5.23", "Cu -1.78 1.16 6.06", "Cu 0.01 -0.42 6.95", "Cu 0.01 2.00 7.81", "Cu 1.80 0.43 8.66", "Cu 0.01 -1.17 9.58", "Cu 0.01 1.28 10.46", "Cu 1.80 -0.32 11.15", "Cu -1.78 2.11 12.26", "Cu 1.80 5.37 15.93", "Cu 1.80 2.95 16.91", "Cu 0.01 4.54 17.78", "Cu 3.59 2.10 18.61", "Cu 1.80 3.69 19.46", "Cu 1.80 1.26 20.37", "Cu 3.59 2.85 21.21", "Cu 1.80 4.42 22.10", "Cu 1.80 2.00 22.96", "Cu 0.01 3.57 23.81", "Cu 1.80 5.17 24.73", "Cu 1.80 2.72 25.61", "Cu 0.01 4.32 26.30", "Cu 3.59 1.88 27.41", "S 1.80 2.08 14.72", "S 0.00 1.92 29.87"]}, "notes_on_the_results": {"doubts": ["In r²SCAN, PBEsol and RPBE, the boundary with S has a step that didn't converge, so its highest stress is less sure.", "In r²SCAN, PBEsol and RPBE, the boundary with S had parted by its highest stress, with no bond left between the grains' own atoms, so that stress is what the guest's own bonds bear across the gap, and not what the intact boundary bore."]}, "run_times": ["r²SCAN stresses of the perfect crystal, for its lattice, in VASP (1 atoms): 138 s on 16 vCPUs (AMD EPYC).", "PBEsol stresses of the perfect crystal, for its lattice, in VASP (1 atoms): 50 s on 16 vCPUs (AMD EPYC).", "RPBE stresses of the perfect crystal, for its lattice, in VASP (1 atoms): 86 s on 16 vCPUs (AMD EPYC).", "r²SCAN relaxation in VASP, 22 runs (30 atoms): 1,199 to 6,098 s each on 32 vCPUs (AMD EPYC, Intel Xeon).", "PBEsol relaxation in VASP, 23 runs (30 atoms): 342 to 2,139 s each on 32 vCPUs (AMD EPYC, Intel Xeon).", "RPBE relaxation in VASP, 23 runs (30 atoms): 472 to 3,314 s each on 32 vCPUs (AMD EPYC, Intel Xeon)."]}